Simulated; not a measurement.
{"series": "Pairs of a vacancy of N with a defect on a site of Al in wurtzite AlN, at the charge -1", "what_changes": "the partner", "about": "These values are gathered from the members' own records, and the series may have further members that aren't given here. A pair of members is compared in the methods that have both. The methods disagree on it if two put it in opposite orders, each by more than any stated margin, and it's otherwise too close to tell if one is within that margin. Signs are counted likewise. A percentage is null where the mean size is within the margin. Agreement between methods doesn't show that they're right.", "quantities": [{"quantity": "the relaxation volume with the Fermi level tied to the valence band's edge, in Å³", "methods_and_checks": ["Plane-wave PAW DFT, from supercells' stresses, with each method on its own lattice. Against measurements, and as a share of their mean size, HSE06 missed the volumes of 12 dopants in Si, Ge, GaAs and diamond by 20% on average, the pressure shifts of 16 levels in Si, Ge, GaAs and InP by 19%, and the traceless dipoles of 6 defects in Si and diamond by 26%, with every clear sign right. Most of those levels' shifts are largely the band's own. No other host was checked, and so no oxide or nitride."], "members": [{"member": "B on a site of Al", "HSE06": -2.9, "DD-r²SCAN": -2.8, "r²SCAN": -3.0}, {"member": "Ga on a site of Al", "HSE06": 2.4, "DD-r²SCAN": 2.3, "r²SCAN": 2.2}, {"member": "Hf on a site of Al", "HSE06": 7.1, "DD-r²SCAN": 7.1, "r²SCAN": 6.8}, {"member": "Li on a site of Al", "HSE06": 0.6, "DD-r²SCAN": 0.7, "r²SCAN": 0.6}, {"member": "Sc on a site of Al", "HSE06": 6.1, "DD-r²SCAN": 6.2, "r²SCAN": 6.0}, {"member": "Si on a site of Al", "HSE06": -0.9, "DD-r²SCAN": -0.9, "r²SCAN": -1.0}, {"member": "Y on a site of Al", "HSE06": 11.4, "DD-r²SCAN": 11.6, "r²SCAN": 11.5}, {"member": "Zr on a site of Al", "HSE06": 7.4, "DD-r²SCAN": 7.6, "r²SCAN": 7.4}, {"member": "a vacancy of Al", "HSE06": 4.5, "DD-r²SCAN": 4.3, "r²SCAN": 4.1}], "agreement": {"margin": 0.7, "all methods": {"on_each_member's_sign": {"agree": 8, "disagree": 0, "too_close_to_tell": 1}, "on_each_pair's_order": {"agree": 35, "disagree": 0, "too_close_to_tell": 1}}, "DD-r²SCAN against HSE06": {"on_each_member's_sign": {"agree": 8, "disagree": 0, "too_close_to_tell": 1}, "on_each_pair's_order": {"agree": 35, "disagree": 0, "too_close_to_tell": 1}, "mean_difference": 0.0444, "mean_absolute_difference_as_percent_of_the_mean_size": 2.3, "mean_absolute_difference_in_changes_between_members_as_percent_of_their_mean_size": 2.8}, "r²SCAN against HSE06": {"on_each_member's_sign": {"agree": 8, "disagree": 0, "too_close_to_tell": 1}, "on_each_pair's_order": {"agree": 35, "disagree": 0, "too_close_to_tell": 1}, "mean_difference": -0.122, "mean_absolute_difference_as_percent_of_the_mean_size": 3.0, "mean_absolute_difference_in_changes_between_members_as_percent_of_their_mean_size": 3.3}}}]}